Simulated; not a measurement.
{"formula": "BeSb2", "space_group": "C2/c", "property": "orbital make-up of the electronic states", "method": {"name": "r²SCAN+rVV10, with Löwdin's projections of the states", "program": "our DFT code", "known_error": "In our tests on 61 crystals, our DFT code and VASP agreed within 0.05 eV on a centre and 1 point on a share nine times in ten, but another choice of orbitals often changes a share by 10 to 60% of itself, and typically moves a centre by 0.1 eV, or by 0.3 for an early metal's d and 0.7 for a metal's p."}, "notes": ["Our DFT code projects the states on free atoms' orbitals, made orthogonal by Löwdin's method, and our own script averages over energy, so counts and shares are approximate.", "A shell's centre is the mean energy of the middle 80% of its filled states, over all its element's atoms, and its marks are the means around their 10% and 90% points. Its count includes its share of the bonds, so a formally empty shell has one too.", "Energies are from the valence-band top, and states are counted down to −17 eV. A shell may have gaps between its marks, so its centre is a mean and needn't be a level. Weight in a distant band can pull a mark far out, and the centre too.", "The shares of the highest filled and the lowest empty state are means over any states that are degenerate with them. Those within 0.3 eV can differ, since a flatter band nearby can outweigh that state.", "The rest of the states lies in shells that aren't named, such as most elements' outer s, or in no orbital, as between the atoms.", "These states are calculated without spin–orbit coupling, which would split Sb 5p, and could mix or swap the make-up of the band edges.", "The remaining notes are on the crystal's structure and ground state.", "The ground state's two gaps alone don't show whether spin–orbit coupling has inverted the bands.", "With spin–orbit coupling a gap in r²SCAN+rVV10 is usually too narrow, unless the bands are inverted, so it needn't be nearer the real one than the gap without."], "caution": "The crystal's structure or ground state is in some doubt; see the notes after the results.", "structure": {"cell": {"a": 11.875, "b": 11.871, "c": 9.287, "beta": 108.6}, "sites": [["Be", "8f", 0.082, 0.1866, 0.0787], ["Be", "8f", 0.1683, 0.4377, 0.4183], ["Sb", "4e", 0, 0.0816, 0.25], ["Sb", "4e", 0, 0.5428, 0.25], ["Sb", "8f", 0.0786, 0.3123, 0.5604], ["Sb", "8f", 0.1726, 0.0617, 0.9423], ["Sb", "8f", 0.2299, 0.3127, 0.2469]], "relaxed_in": "r²SCAN+rVV10", "starting_structure": "a guess, made by putting other elements into another crystal's structure, and relaxing or resizing it with learned potentials"}, "values": {"filled_shells": {"Sb 5s": {"electrons_per_atom": 1.4, "centre_eV": -9.77, "lower_mark_eV": -11.6, "upper_mark_eV": -6.2}, "Sb 5p": {"electrons_per_atom": 3.2, "centre_eV": -3.17, "lower_mark_eV": -6.6, "upper_mark_eV": -1.3}}, "shares_within_0.3_eV_of_the_valence_band_top_percent": {"Sb 5p": 78, "Sb 5s": 3, "the rest": 20}, "shares_within_0.3_eV_of_the_conduction_band_bottom_percent": {"Sb 5p": 62, "Sb 5s": 20, "the rest": 18}, "shares_of_the_highest_filled_state_percent": {"Sb 5p": 76, "Sb 5s": 2, "the rest": 21}, "shares_of_the_lowest_empty_state_percent": {"Sb 5p": 60, "Sb 5s": 21, "the rest": 19}}, "ground_state": {"method": "r²SCAN+rVV10", "program": "our DFT code", "energy_above_hull_meV_per_atom": 7, "magnetic_order": "none"}, "notes_on_the_results": {"notes": ["The remaining notes are on the crystal's structure and ground state.", "In r²SCAN+rVV10, a gap as narrow as this crystal's is often half the real one, or less."]}, "run_times": {"this_property": ["Our DFT code, r²SCAN+rVV10 single point with density of states (24 atoms, 4×4×4 k-mesh, 7×7×7 k-mesh for the density of states): 88 s on 16 vCPUs (AMD EPYC)."]}}